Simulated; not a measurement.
{"material": "amorphous Si₅₆Mg₄₄ oxynitride with 30% N", "family": "silicate, aluminate and oxynitride glasses", "design": {"Al": 0, "Mg": 44, "Sr": 0, "La": 0, "Y": 0, "Sc": 0, "Ta": 0, "Ti": 0, "nitrogen": 30}, "nominal_atomic_percent": {"Si": 23.76, "Mg": 18.67, "O": 40.3, "N": 17.27}, "method": "One small cell of this glass, which a learned potential quenched from the melt. r²SCAN in the DFT code relaxed the atoms without spin, in a cell whose volume the potential had set, and HSE06 was run on the result. A gap lies between a cell's highest filled and lowest empty levels at Γ, so tail and defect states count. The formation energy is from the elements' crystals and O₂ and N₂ molecules, with no correction. The quench is many orders of magnitude faster than any real melt's, and the glass has no hydrogen or pores, so a deposited film may be denser or lighter. This composition may crystallise, unmix or lose nitrogen when it is really melted.", "check_against_measurements": "None of these values has been checked against measurements.", "atoms_in_the_cell": {"Mg": 15, "N": 14, "O": 32, "Si": 19}, "shows_crystalline_order": false, "formation_energy_ev_per_atom": -2.323, "r2scan_gap_ev": 3.053, "hse06_gap_ev": 3.926, "relaxation": {"converged": true, "steps": 6, "energy_change_ev": -0.105, "largest_force_left_ev_per_angstrom": 0.031}, "structure_from_the_learned_potential": {"cubic_cell_side_angstrom": 9.866, "positions_angstrom": {"Mg": [[8.002, 7.68, 5.087], [4.596, 7.49, 6.833], [4.425, 7.976, 3.883], [9.773, 5.309, 0.102], [6.891, 7.907, 1.673], [1.392, 8.119, 1.538], [1.53, 1.359, 0.2], [0.347, 6.545, 6.664], [1.357, 3.798, 2.306], [6.689, 4.24, 5.863], [6.851, 1.317, 8.266], [4.006, 9.491, 9.713], [1.502, 8.874, 4.81], [6.613, 4.251, 8.995], [9.428, 1.659, 6.494]], "N": [[8.39, 7.536, 7.221], [3.805, 1.682, 6.268], [6.96, 1.932, 1.832], [7.996, 6.556, 2.874], [3.756, 5.62, 0.555], [2.344, 0.422, 8.364], [3.448, 3.955, 8.037], [3.426, 7.808, 8.566], [8.717, 1.696, 3.763], [3.51, 9.842, 3.998], [1.612, 1.849, 2.87], [0.555, 8.371, 9.214], [5.73, 6.382, 8.313], [5.338, 6.245, 2.881]], "O": [[7.774, 2.646, 9.326], [9.752, 4.438, 3.711], [3.725, 6.678, 5.265], [8.027, 5.569, 9.19], [8.57, 0.373, 7.821], [4.555, 4.179, 5.538], [2.027, 4.742, 5.842], [5.214, 9.064, 5.821], [7.07, 9.292, 3.167], [2.312, 3.277, 0.514], [9.501, 1.135, 1.164], [2.612, 9.848, 1.264], [3.041, 4.858, 3.322], [1.588, 8.057, 6.676], [6.782, 6.113, 5.234], [5.987, 3.077, 7.359], [5.958, 1.413, 4.509], [5.432, 0.945, 9.59], [7.697, 8.222, 9.513], [0.622, 6.153, 1.891], [5.16, 7.997, 0.665], [5.113, 3.43, 0.288], [1.146, 0.689, 5.833], [0.853, 5.185, 8.138], [2.972, 7.379, 2.548], [0.078, 6.915, 4.646], [4.302, 1.712, 2.076], [8.493, 3.314, 5.856], [1.276, 2.653, 7.281], [9.375, 3.666, 1.218], [7.133, 4.071, 3.809], [0.456, 9.253, 3.076]], "Si": [[8.945, 8.726, 8.419], [1.942, 8.584, 8.198], [8.605, 3.374, 4.233], [7.368, 6.88, 8.476], [3.584, 4.048, 9.771], [2.987, 0.872, 2.639], [8.405, 2.409, 0.923], [5.477, 1.957, 1.002], [2.225, 1.254, 6.912], [4.639, 0.569, 5.142], [3.794, 6.021, 2.25], [4.533, 6.911, 9.479], [9.563, 6.096, 3.249], [4.43, 3.152, 6.86], [7.092, 1.033, 3.337], [6.73, 5.733, 3.613], [0.182, 0.968, 2.819], [3.345, 5.162, 4.944], [1.856, 4.19, 7.396]]}}, "structure_relaxed_by_dft": {"cubic_cell_side_angstrom": 9.866, "positions_angstrom": {"Mg": [[8.032, 7.591, 5.137], [4.597, 7.47, 6.831], [4.407, 7.984, 3.873], [9.789, 5.337, 0.109], [6.91, 7.934, 1.664], [1.387, 8.13, 1.527], [1.55, 1.364, 0.206], [0.406, 6.548, 6.66], [1.358, 3.812, 2.306], [6.666, 4.237, 5.832], [6.859, 1.267, 8.302], [4.004, 9.484, 9.722], [1.505, 8.878, 4.806], [6.621, 4.234, 8.988], [9.443, 1.671, 6.534]], "N": [[8.424, 7.499, 7.232], [3.801, 1.668, 6.289], [6.948, 1.972, 1.818], [8.008, 6.566, 2.885], [3.745, 5.639, 0.556], [2.312, 0.409, 8.361], [3.456, 3.957, 8.032], [3.433, 7.816, 8.568], [8.703, 1.693, 3.742], [3.498, 9.852, 3.993], [1.6, 1.866, 2.849], [0.568, 8.308, 9.232], [5.741, 6.372, 8.316], [5.325, 6.248, 2.897]], "O": [[7.798, 2.624, 9.306], [9.752, 4.44, 3.73], [3.71, 6.677, 5.261], [8.031, 5.553, 9.209], [8.582, 0.339, 7.83], [4.55, 4.17, 5.539], [2.024, 4.744, 5.853], [5.192, 9.073, 5.829], [7.009, 9.33, 3.107], [2.309, 3.301, 0.508], [9.483, 1.126, 1.159], [2.62, 9.85, 1.275], [3.026, 4.87, 3.32], [1.577, 8.099, 6.669], [6.749, 6.108, 5.225], [5.996, 3.073, 7.347], [5.951, 1.415, 4.51], [5.422, 0.944, 9.605], [7.709, 8.196, 9.512], [0.636, 6.144, 1.901], [5.183, 7.995, 0.656], [5.111, 3.442, 0.266], [1.149, 0.715, 5.811], [0.87, 5.188, 8.142], [2.974, 7.391, 2.539], [0.108, 6.914, 4.64], [4.292, 1.746, 2.083], [8.489, 3.304, 5.852], [1.272, 2.649, 7.314], [9.377, 3.675, 1.21], [7.146, 4.077, 3.806], [0.446, 9.264, 3.073]], "Si": [[8.965, 8.692, 8.444], [1.937, 8.568, 8.205], [8.601, 3.37, 4.226], [7.376, 6.855, 8.479], [3.584, 4.072, 9.77], [2.98, 0.887, 2.638], [8.411, 2.413, 0.92], [5.456, 1.975, 0.996], [2.211, 1.246, 6.919], [4.624, 0.572, 5.136], [3.795, 6.035, 2.254], [4.542, 6.92, 9.477], [9.575, 6.095, 3.25], [4.433, 3.14, 6.864], [7.067, 1.056, 3.314], [6.731, 5.738, 3.596], [0.176, 0.976, 2.81], [3.339, 5.161, 4.94], [1.856, 4.181, 7.404]]}}, "run_times": ["a learned potential's quench at 7 K/ps in LAMMPS, 4 melts to a run, 4 runs (396 to 403 atoms): 3,440 to 5,060 s each on 4 vCPUs (AMD EPYC, Intel Xeon).", "a learned potential's quench of 6 small cells in LAMMPS (80 atoms): 235 s on 4 vCPUs (AMD EPYC).", "r²SCAN relaxation, 6 runs (80 to 83 atoms): 13 to 58 s each on 16 vCPUs (AMD EPYC, Intel Xeon).", "r²SCAN single point, 6 runs (80 to 83 atoms): 5 to 10 s each on 16 vCPUs (AMD EPYC, Intel Xeon).", "HSE06 single point, 6 runs (80 to 83 atoms): 14 to 28 s each on 16 vCPUs (AMD EPYC, Intel Xeon)."]}